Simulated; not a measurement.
{"reaction": "Ti(CH3)Cl3 + CH3 → Ti(CH2)Cl3 + CH4", "what": "Abstraction in the gas: CH3 takes H from C.", "about": "One reaction of two uncharged molecules in the gas. The first is a precursor for atomic layer or chemical vapour deposition, a fragment of one or the product of its earlier exchanges, and the other a co-reactant, etchant, by-product or radical that it may meet. Such reactions run where doses overlap, and are only analogues of those on a surface. The reaction was listed by rule, so the same pair may react faster in another way, and its molecules may never have been made. Each is taken as a monomer, though some, such as BH3 and many of Al's, dimerise. Formulas show which atoms are joined, and no multiple bonds.", "method": {"program": "PySCF 2.15.1, in Gaussian basis sets with density fitting. Elements beyond Kr have scalar-relativistic core potentials, and lighter ones no relativity.", "search": "The learned potential OrbMol-v2 searched each molecule's shapes, conformers and spins. It sought the path from random guesses with the bonds half made, and by drawing the free molecules together, and followed each saddle down on both sides. Isomers of one complex are taken to interconvert freely.", "structures": "The lowest few forms of each molecule and the lowest path's saddles were relaxed in ωB97X-D3(BJ), in def2-TZVP with def2-SVP on C and H. So were that path's intermediates, and the reactants' complex and the deepest one where the potential binds them by over 34 kJ/mol, in one whole spin. That functional also gave the harmonic vibrations (by finite differences), the dipoles, the Mayer bond orders and the Hirshfeld charges, whose free atoms are spherical, spin-restricted Hartree–Fock ones.", "energies": "Single points on those structures in def2-TZVPD, with no counterpoise correction. ωB97M-V is the main method, and each molecule has the spin that is lowest in it. Open shells are unrestricted, and so is a singlet saddle, pair's complex or molecule with a partly filled d shell, where ωB97X-D3(BJ) finds that lower. Those states were tested for stability only in that functional, from which the others start. The d⁰ molecules of Cr, Ru and Os were tested too, unless a doubt says otherwise, but are taken as open shells only where all four functionals prefer that by 8 kJ/mol or more, since exact exchange favours it. Other singlet molecules are restricted and untested. r²SCAN has no exact exchange, and usually puts barriers too low. Spin–orbit coupling is left out, but for the levels of free O, OH and halogen atoms, which are from separate first-order PBE0 runs in our DFT code.", "CCSD(T)": "On restricted Hartree–Fock orbitals with a frozen core, in def2-TZVPP, plus MP2's change on going to def2-QZVPP. It isn't extrapolated to a complete basis. Transition metals' outer s and p shells, and the d shells of Ga to Br and In to I, are correlated in these valence bases with no counterpoise correction, which overbinds their saddles and complexes (by up to 26 kJ/mol, or 39%, in a few tests in MP2).", "thermal_terms": "Ideal gases at 1 bar, of rigid rotors with unscaled harmonic vibrations, each in one conformer. The entropy of modes under about 100 cm⁻¹ is damped by Grimme's formula. All the methods share these terms.", "rates": "Transition-state theory from the free reactants over each saddle, with Eckart's tunnelling. That is in series with their meeting, as hard spheres 5 Å across, and with the products' parting, by detailed balance with such a meeting (or for a single product, with its falling apart at kT/h). They're forward rates, in the limit of high pressure, with any complex in a steady state. An error of 10 kJ/mol changes one eightfold at 300 °C. The shared entropies' error can be tenfold too, and isn't in the spread."}, "known_errors": ["Against measurements on small molecules, ωB97M-V missed three of our five marks. Its reaction enthalpies are off by 7 kJ/mol on average (8%) in 27 cases with no transition metal, which passed, and by 20 (24%) in 14 with one, which missed. Its 16 rates of abstraction are off threefold on average, which passed. Its 12 other rates are off twentyfold, and their changes between like cases by 106%, which missed. The worst are its only two of transition metals: Ti(NMe2)4 with NH3 is ten million times too slow, for no known reason, and Fe(CO)4 with H2, which changes spin, 20,000 times too fast. Its 20 activation energies are off by 7 kJ/mol (42%), which missed. In that order CCSD(T), which lacks that Ti case, is off by 6%, 16%, elevenfold, eightfold and 21%. Four more cases have no calculated rate. Nearly all the rates are of silanes and germanes, and none is of Mo, W, Ru, Rh or Ir, nor of an exchange between centres, a silylation, an addition to an oxo or a transfer of O.", "In 47 random cases with a rate, most of them small, a separate search from other random starts gave one over ten times higher in 1 (2%), by 300,000 times, and over ten times lower in 2.", "DFT refines only the potential's lowest saddle for a stage, unless that fails. "], "molecules": {"Ti(CH3)Cl3": {"spin": "singlet", "reacting_bonds": ["C–H 1.10 Å, order 0.91"], "dipole_D": 1.74, "symmetry_number": 3}, "CH3": {"spin": "doublet", "dipole_D": 0.0, "symmetry_number": 6}, "Ti(CH2)Cl3": {"spin": "doublet", "dipole_D": 2.14, "symmetry_number": 1}, "CH4": {"spin": "singlet", "reacting_bonds": ["C–H 1.10 Å, order 1.00"], "dipole_D": 0.0, "symmetry_number": 12}}, "reaction_enthalpy_at_298_K_kJ_mol": {"ωB97M-V": -23.3, "PW6B95-D3(BJ)": -27.3, "PBE0-D3(BJ)": -23.3, "r²SCAN-D4": -21.9, "CCSD(T)": -21.1, "range": "6.2 kJ/mol, 27% of their mean size", "signs": "agree"}, "of_which_zero_point_kJ_mol": 5.5, "reaction_entropy_at_298_K_J_mol_K": 17.6, "ωB97M-V_reaction_free_energy_at_1_bar_kJ_mol": {"100 °C": -29.5, "200 °C": -30.5, "300 °C": -31.4, "400 °C": -32.0}, "paths": [{"whole_spin": "doublet", "tries": 264, "path": "The lowest found. A lower one may exist.", "stages": [{"saddle_between": "the reactants' complex and the products' complex, by descents in DFT", "imaginary_mode_cm-1": "1575i", "enthalpy_over_the_free_reactants_at_298_K_kJ_mol": {"ωB97M-V": 35.9, "PW6B95-D3(BJ)": 22.7, "PBE0-D3(BJ)": 17.9, "r²SCAN-D4": 16.3, "CCSD(T)": 35.7, "range": "19.6 kJ/mol, 76% of their mean size", "signs": "agree"}, "of_which_zero_point_kJ_mol": -1.6, "entropy_at_298_K_J_mol_K": -129.0, "parting": ["C–H 1.29 Å, order 0.53"], "forming": ["C–H 1.41 Å, order 0.49"], "charge_on_the_first_reactants_atoms_e": -0.07, "spin_on_them": 0.46, "structure_Å": "Ti 0.00 0.00 0.00; C -0.58 -0.10 -1.89; H -1.67 0.58 -1.88; H -0.86 -1.10 -2.24; H 0.08 0.42 -2.60; Cl 0.22 2.14 0.37; Cl -1.64 -0.93 1.10; Cl 1.87 -1.11 0.14; C -2.87 1.30 -2.03; H -2.56 2.31 -1.75; H -3.15 1.17 -3.08; H -3.52 0.80 -1.30"}], "lowest_complexes_found": [{"what": "the reactants' complex", "enthalpy_over_the_free_reactants_at_298_K_kJ_mol": {"ωB97M-V": -3.2, "PW6B95-D3(BJ)": -4.9, "PBE0-D3(BJ)": -4.2, "r²SCAN-D4": -2.4, "range": "2.5 kJ/mol, of values near zero", "signs": "agree"}, "entropy_at_298_K_J_mol_K": -94.4, "parting": ["C–H 1.10 Å, order 0.91"], "forming": ["C–H 2.79 Å, order 0.00"], "charge_on_the_first_reactants_atoms_e": -0.02, "spin_on_them": 0.06}]}], "rates": {"°C": [100, 200, 300, 400], "log10_rate_constant_cm3_per_molecule_and_s": {"ωB97M-V": [-17.5, -16.7, -16.1, -15.6], "PW6B95-D3(BJ)": [-15.7, -15.3, -14.9, -14.6], "PBE0-D3(BJ)": [-15.1, -14.7, -14.5, -14.2], "r²SCAN-D4": [-14.9, -14.6, -14.3, -14.1], "CCSD(T)": [-17.5, -16.7, -16.1, -15.6], "range": [2.6, 2.1, 1.8, 1.5]}, "ωB97M-V_log10_chance_per_collision": [-8.3, -7.5, -7.0, -6.5], "ωB97M-V_limited_at_300_°C_by": "a saddle", "ωB97M-V_tunnelling_factor_at_the_highest_saddle": [5.9, 2.9, 2.0, 1.7]}, "run_times": ["search over shapes, conformers and spins, with the learned potential OrbMol-v2, 4 runs (4 to 8 atoms): 9 to 20 s each on 4 vCPUs (AMD EPYC, Intel Xeon).", "ωB97X-D3(BJ) relaxations and vibrations, and single points in four functionals, in PySCF (8 atoms): 237 s on 8 vCPUs (AMD EPYC).", "ωB97X-D3(BJ) relaxations and vibrations, and single points in four functionals, in PySCF, 2 runs (4 to 5 atoms): 15 to 17 s each on 4 vCPUs (AMD EPYC).", "ωB97X-D3(BJ) relaxations and vibrations, and single points in four functionals, in PySCF (7 atoms): 847 s on 16 vCPUs (AMD EPYC).", "search for a reaction's path, with the learned potential OrbMol-v2, 2 runs (12 atoms): 212 to 371 s each on 16 vCPUs (AMD EPYC).", "ωB97X-D3(BJ) saddle search and vibrations, and single points in four functionals, in PySCF (12 atoms): 1,949 s on 8 vCPUs (AMD EPYC).", "ωB97X-D3(BJ) relaxation of a complex, its vibrations, and single points in four functionals, in PySCF (12 atoms): 1,131 s on 8 vCPUs (AMD EPYC).", "CCSD(T) in a triple-zeta basis, and MP2 in that and a quadruple-zeta one, in PySCF (12 atoms): 4,364 s on 32 vCPUs (AMD EPYC).", "CCSD(T) in a triple-zeta basis, and MP2 in that and a quadruple-zeta one, in PySCF (8 atoms): 796 s on 8 vCPUs (AMD EPYC).", "CCSD(T) in a triple-zeta basis, and MP2 in that and a quadruple-zeta one, in PySCF, 2 runs (4 to 5 atoms): 7 to 11 s each on 4 vCPUs (AMD EPYC).", "CCSD(T) in a triple-zeta basis, and MP2 in that and a quadruple-zeta one, in PySCF (7 atoms): 1,995 s on 16 vCPUs (AMD EPYC)."]}